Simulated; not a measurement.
{"formula": "Gd3VO7", "space_group": "C222_1", "property": "phonon spectrum", "method": {"name": "harmonic phonons by finite displacements in r²SCAN", "program": "Our DFT code for the forces and phonopy 4.13 for the interpolation, with our own scripts for the force constants and sums", "known_error": "In our tests of r²SCAN, 11 of 136 crystals with a measured structure had an imaginary mode, and in 7 crystals whose lowest mode was at 20i to 73i cm⁻¹, VASP's lay within 9 cm⁻¹ of it."}, "notes": ["The force constants are from frozen waves at 6 distinct wavevectors, on a superlattice that is at least 12 Å across.", "The LO–TO splitting is from Born charges and ε∞ found by perturbation theory in our DFT code with PBEsol+U, on the crystal as relaxed in PBEsol+U, with a U of 2.4 eV on V, so the longitudinal modes and the highest frequency are less sure than the rest.", "The optical frequencies at Γ are without the shift of the longitudinal modes.", "The zone's boundary is listed only where a wave doubles the cell.", "The dispersion's lines are in the reciprocal axes of the conventional cell, and run from Γ up to the wave that doubles the primitive cell. A point with * is interpolated, which is least sure for the lowest branches, and can make a real mode imaginary. At ζ = 0 the longitudinal modes have their shift for that direction.", "A negative frequency is an imaginary one.", "Wavevectors q are in the reciprocal axes of the conventional cell. After ≡ comes the shortest equivalent one.", "The remaining notes are on the crystal's structure and ground state.", "The gap in r²SCAN is typically 20 to 30% too narrow, by our tests.", "r²SCAN can choose the wrong magnetic order, or give one to a crystal that really has none."], "caution": "Some of these results are doubtful; see the notes after them.", "values": {"has_imaginary_modes": true, "most_imaginary_frequency_cm-1": -305, "most_imaginary_at": "Γ", "highest_frequency_cm-1": 800, "optical_frequencies_at_gamma_cm-1": [-305, 78, 80, 82, 83, 89, 112, 121, 124, 128, 134, 139, 146, 163, 172, 181, 182, 199, 201, 211, 214, 215, 236, 256, 263, 271, 274, 275, 296, 308, 312, 314, 317, 329, 336, 348, 350, 353, 371, 381, 382, 392, 406, 411, 426, 427, 443, 447, 461, 473, 480, 482, 497, 523, 548, 550, 555, 567, 600, 648, 684, 747, 786], "highest_longitudinal_frequency_at_gamma_cm-1": 800, "frequencies_at_zone_boundary_cm-1": {"q = (1/2, 1/2, 0)": [-299, 54, 61, 73, 74, 79, 88, 96, 101, 103, 113, 118, 120, 129, 141, 150, 150, 159, 176, 194, 202, 203, 206, 215, 224, 236, 253, 263, 277, 283, 291, 302, 304, 319, 319, 325, 333, 343, 353, 362, 364, 372, 381, 388, 405, 406, 420, 428, 435, 438, 448, 474, 489, 496, 496, 520, 530, 532, 556, 569, 571, 624, 679, 730, 748, 800], "q = (1, 0, 0) ≡ (0, 1, 0)": [-296, 52, 63, 80, 91, 94, 96, 101, 102, 102, 106, 115, 125, 125, 135, 138, 171, 176, 180, 181, 186, 194, 212, 212, 225, 228, 254, 255, 269, 274, 293, 296, 313, 317, 324, 332, 341, 346, 353, 356, 369, 373, 379, 389, 399, 419, 422, 426, 436, 448, 458, 463, 480, 492, 500, 512, 524, 542, 550, 564, 576, 646, 680, 746, 756, 794], "q = (1/2, 1/2, 1/2)": [63, 63, 81, 81, 83, 83, 101, 101, 108, 108, 115, 115, 136, 136, 140, 140, 172, 172, 184, 184, 208, 208, 219, 219, 234, 234, 266, 266, 279, 279, 286, 286, 306, 306, 316, 316, 339, 339, 350, 350, 366, 366, 378, 378, 397, 397, 426, 426, 443, 443, 453, 453, 482, 482, 526, 526, 529, 529, 561, 561, 616, 616, 689, 689, 779, 779], "q = (0, 0, 1/2)": [65, 65, 75, 75, 89, 89, 98, 98, 114, 114, 125, 125, 126, 126, 146, 146, 164, 164, 195, 195, 206, 206, 219, 219, 230, 230, 268, 268, 273, 273, 295, 295, 310, 310, 322, 322, 339, 339, 348, 348, 366, 366, 386, 386, 394, 394, 439, 439, 442, 442, 459, 459, 477, 477, 526, 526, 539, 539, 549, 549, 607, 607, 672, 672, 772, 772], "q = (1, 0, 1/2) ≡ (0, 1, 1/2)": [73, 73, 83, 83, 93, 93, 97, 97, 103, 103, 114, 114, 124, 124, 144, 144, 175, 175, 191, 191, 202, 202, 216, 216, 238, 238, 251, 251, 270, 270, 293, 293, 305, 305, 321, 321, 336, 336, 346, 346, 369, 369, 388, 388, 409, 409, 431, 431, 441, 441, 450, 450, 467, 467, 508, 508, 542, 542, 557, 557, 630, 630, 699, 699, 779, 779]}, "dispersion_cm-1": {"(ζ, 0, 0)": {"ζ = 0": [-305, 0, 0, 0, 80, 82, 82, 83, 89, 112, 121, 124, 128, 134, 144, 146, 163, 173, 181, 182, 201, 211, 214, 215, 218, 236, 256, 263, 271, 275, 277, 308, 312, 314, 316, 317, 336, 344, 348, 353, 365, 378, 381, 392, 406, 411, 426, 427, 441, 447, 461, 472, 480, 482, 497, 506, 524, 548, 550, 560, 567, 648, 681, 684, 747, 800], "ζ = 1/2*": [-299, 39, 58, 64, 78, 79, 90, 92, 109, 111, 116, 122, 127, 128, 143, 143, 155, 158, 160, 191, 195, 207, 211, 212, 221, 237, 249, 267, 278, 287, 292, 303, 305, 316, 320, 323, 341, 342, 353, 358, 363, 373, 381, 392, 401, 414, 416, 428, 431, 443, 448, 479, 486, 495, 503, 507, 518, 550, 552, 568, 571, 642, 677, 719, 748, 797], "ζ = 1": [-296, 52, 63, 80, 91, 94, 96, 101, 102, 102, 106, 115, 125, 125, 135, 138, 171, 176, 180, 181, 186, 194, 212, 212, 225, 228, 254, 255, 269, 274, 293, 296, 313, 317, 324, 332, 341, 346, 353, 356, 369, 373, 379, 389, 399, 419, 422, 426, 436, 448, 458, 463, 480, 492, 500, 512, 524, 542, 550, 564, 576, 646, 680, 746, 756, 794]}, "(0, ζ, 0)": {"ζ = 0": [-305, 0, 0, 0, 78, 80, 83, 89, 92, 112, 124, 128, 134, 137, 139, 146, 172, 172, 181, 182, 199, 201, 212, 214, 236, 243, 256, 263, 274, 275, 283, 296, 312, 314, 317, 329, 336, 348, 349, 350, 371, 381, 382, 391, 392, 411, 424, 426, 443, 447, 461, 473, 480, 482, 497, 498, 523, 550, 550, 555, 567, 600, 684, 747, 747, 786], "ζ = 1/2*": [-300, 33, 55, 70, 85, 85, 90, 102, 103, 112, 113, 117, 125, 133, 141, 144, 150, 160, 166, 192, 201, 209, 209, 214, 231, 232, 257, 258, 269, 277, 293, 294, 314, 317, 321, 327, 334, 344, 359, 360, 370, 372, 384, 388, 390, 419, 420, 436, 436, 439, 465, 466, 479, 484, 501, 503, 534, 534, 553, 560, 571, 622, 685, 743, 755, 790], "ζ = 1": [-296, 52, 63, 80, 91, 94, 96, 101, 102, 102, 106, 115, 125, 125, 135, 138, 171, 176, 180, 181, 186, 194, 212, 212, 225, 228, 254, 255, 269, 274, 293, 296, 313, 317, 324, 332, 341, 346, 353, 356, 369, 373, 379, 389, 399, 419, 422, 426, 436, 448, 458, 463, 480, 492, 500, 512, 524, 542, 550, 564, 576, 646, 680, 746, 756, 794]}, "(0, 0, ζ)": {"ζ = 0": [-122, 0, 0, 0, 78, 81, 82, 83, 89, 112, 121, 124, 128, 134, 139, 147, 163, 172, 181, 182, 199, 211, 214, 215, 225, 241, 263, 271, 274, 274, 296, 304, 308, 312, 314, 329, 336, 343, 350, 353, 371, 381, 382, 390, 406, 411, 426, 427, 443, 447, 461, 471, 473, 482, 490, 523, 537, 548, 550, 555, 596, 600, 648, 692, 747, 786], "ζ = 1/4*": [31, 37, 41, 78, 82, 84, 87, 88, 99, 108, 117, 121, 130, 136, 138, 150, 155, 160, 178, 192, 200, 209, 211, 216, 227, 243, 265, 269, 275, 284, 292, 303, 307, 310, 316, 332, 338, 343, 344, 349, 369, 375, 381, 389, 399, 402, 431, 432, 443, 447, 459, 467, 476, 476, 507, 526, 540, 546, 548, 552, 603, 603, 656, 686, 754, 784], "ζ = 1/2": [65, 65, 75, 75, 89, 89, 98, 98, 114, 114, 125, 125, 126, 126, 146, 146, 164, 164, 195, 195, 206, 206, 219, 219, 230, 230, 268, 268, 273, 273, 295, 295, 310, 310, 322, 322, 339, 339, 348, 348, 366, 366, 386, 386, 394, 394, 439, 439, 442, 442, 459, 459, 477, 477, 526, 526, 539, 539, 549, 549, 607, 607, 672, 672, 772, 772]}}, "density_of_states": {"bin_width_cm-1": 40, "percent_of_modes": [0, 5, 11, 8, 6, 7, 6, 8, 8, 7, 6, 6, 4, 5, 2, 2, 1, 2, 2, 2], "percent_imaginary": 1.1}, "mean_frequency_cm-1": null, "zero_point_energy_meV_per_atom": null, "vibrational_entropy_J_per_K_mol_atoms": null, "isochoric_heat_capacity_J_per_K_mol_atoms": null}, "structure": {"cell": {"a": 7.574, "b": 10.435, "c": 7.337}, "sites": [["Gd", "4a", 0.0502, 0, 0], ["Gd", "8c", 0.2306, 0.2726, 0.7631], ["V", "4a", 0.5086, 0, 0], ["O", "4b", 0, 0.1296, 0.25], ["O", "4b", 0, 0.556, 0.25], ["O", "4b", 0, 0.8604, 0.25], ["O", "8c", 0.1612, 0.3776, 0.0475], ["O", "8c", 0.1961, 0.3777, 0.4795]], "relaxed_in": "r²SCAN", "starting_structure": "a guess, made by putting other elements into another crystal's structure, and relaxing or resizing it with learned potentials"}, "ground_state": {"method": "r²SCAN", "program": "our DFT code", "energy_above_hull_meV_per_atom": 75, "magnetic_order": "antiferromagnetic", "kind_of_order_is_decided_in_this_method": false}, "notes_on_the_results": {"notes": ["There are imaginary modes at 3 of the 6 wavevectors that were calculated. The lowest calculated mode is 305i cm⁻¹ at Γ. It has 75% of its kinetic energy on V and 24% on O, and moves the atoms mostly along c. V moves furthest. So the crystal, as calculated, would distort at 0 K.", "The sums over the modes don't count as values, since they need every mode to be real. With every imaginary mode, which is 1.1% of all, taken as a real one of the same size, the sums over the zone give a mean frequency of 323 cm⁻¹, a zero-point energy of 60.0 meV per atom, and at 298 K an entropy of 21.7 and a heat capacity of 19.9 J/(K·mol of atoms).", "The forces are those of its calculated antiferromagnetic order at 0 K.", "The remaining notes are on the crystal's structure and ground state.", "Learned potentials relaxed some other structures of this formula and put them higher, and DFT didn't calculate them, so one may still be lower.", "The magnetic order is undecided, since the lowest states are too close to rank with confidence.", "The gap depends on the order: in r²SCAN and on the same k-points, another state, with a net moment of 7.0 μB per formula unit, has a gap that is 0.13 eV narrower."]}, "run_times": {"this_property": ["Our DFT code, r²SCAN single point, 158 runs (spin-polarised): from 61 s (22 atoms, 128 k-points) to 6.3 min (44 atoms, 64 k-points) on 16 vCPUs (AMD EPYC), summing to 6.1 h.", "Our DFT code, PBEsol+U single point (22 atoms, 36 k-points, spin-polarised): 43 s on 4 vCPUs (AMD EPYC).", "Our DFT code, PBEsol+U single point (22 atoms, 144 k-points, spin-polarised): 33 s on 16 vCPUs (AMD EPYC).", "Our DFT code, PBEsol+U relaxation (22 atoms, 36 k-points, spin-polarised, 6 steps): 25 s on 16 vCPUs (AMD EPYC).", "Our DFT code, PBEsol+U single point with band energies, 2 runs (22 atoms, 144 k-points, spin-polarised): 44 s (bands at 25 k-points) and 66 s (bands at 74 k-points) on 16 vCPUs (AMD EPYC).", "Our DFT code, PBEsol+U DFPT permittivity and Born charges with their ground state (22 atoms, 60 k-points, 240-point k-mesh for the field's response in a reduced basis, spin-polarised): 6.8 min on 32 vCPUs (AMD EPYC).", "phonopy, phonon spectrum and thermal properties from given force constants (22 atoms): 6 s on 4 vCPUs (AMD EPYC).", "phonopy, phonon density of states from given force constants (22 atoms): 3 s on 4 vCPUs (AMD EPYC).", "phonopy, phonon dispersion from given force constants (22 atoms): 2 s on 4 vCPUs (AMD EPYC).", "Together these used 102 vCPU-hours."]}}